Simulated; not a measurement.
{"formula": "Hf2RuPt5", "space_group": "Pbam", "property": "Bader charges", "method": {"name": "r²SCAN, with Bader's analysis of the density", "program": "our DFT code", "known_error": "In our tests on over 100 crystals, our DFT code's and VASP's mean charges of an element differed by 0.01 e in the median, and by about 0.3 e at most, in perchlorates, where our DFT code's match a calculation with all the electrons."}, "notes": ["A Bader charge is not an oxidation state: in a salt it's usually smaller, and in an alloy it also counts how the atoms share the space.", "Our own script averages the atoms' charges, and gives any maximum of the density on a bond between two like atoms of a non-metal or metalloid to those atoms.", "Electrons between the atoms, as in an electride, count as an atom's unless the density has a maximum there.", "The values leave out spin–orbit coupling."], "structure": {"cell": {"a": 5.659, "b": 11.319, "c": 3.957}, "sites": [["Hf", "4g", 0.2396, 0.1215, 0], ["Ru", "2b", 0, 0, 0.5], ["Pt", "2d", 0, 0.5, 0.5], ["Pt", "4g", 0.2479, 0.3765, 0], ["Pt", "4h", 0.0068, 0.7509, 0.5]], "relaxed_in": "r²SCAN", "starting_structure": "a guess, made by putting other elements into another crystal's structure, and relaxing or resizing it with learned potentials"}, "values": {"mean_charges_e": {"Hf": 1.93, "Ru": -0.24, "Pt": -0.73}, "mean_basin_volumes_Å3": {"Hf": 11.4, "Ru": 15.4, "Pt": 17.7}}, "ground_state": {"method": "r²SCAN", "program": "our DFT code", "energy_above_hull_meV_per_atom": 7, "magnetic_order": "none"}, "run_times": {"this_property": ["Our DFT code, r²SCAN single point with Bader charges (16 atoms, 324 k-points): 13 s on 16 vCPUs (AMD EPYC)."]}}